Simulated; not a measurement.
{"formula": "Cs2SbH", "space_group": "Pnma", "property": "band gap", "method": {"name": "HSE06, without phonons or spin–orbit coupling, but for the values that name the coupling", "program": "dft", "known_error": "In our tests on 150 semiconductors to which it gave 1 to 4 eV, HSE06 missed the measured gap by 0.3 eV on average, and was up to about 1 eV too narrow in ionic ones."}, "notes": ["The change that spin–orbit coupling makes to the gap is from HSE06 made self-consistent with it.", "Coordinates of k are in the reciprocal axes of the conventional cell."], "structure": {"cell": {"a": 12.713, "b": 9.281, "c": 6.338}, "sites": [["Cs", "8d", 0.1281, 0.0007, 0.2259], ["Sb", "4c", 0.3777, 0.25, 0.2277], ["H", "4c", 0.2807, 0.25, 0.4217]], "relaxed_in": "r²SCAN+rVV10", "starting_structure": "a guess, made by putting other elements into another crystal's structure, and relaxing or resizing it with learned potentials"}, "values": {"band_gap_eV": 1.73, "gap_type": "indirect", "valence_top_at": "zone-boundary point k = (0, 0, 0.5)", "conduction_bottom_at": "Γ", "least_direct_gap_eV": 1.83, "least_direct_gap_at": "Γ", "band_gap_with_spin_orbit_eV": 1.69, "least_direct_gap_with_spin_orbit_eV": 1.77}, "ground_state": {"method": "r²SCAN+rVV10", "program": "dft", "energy_above_hull_meV_per_atom": 4, "band_gap_eV": 1.26, "band_gap_with_spin_orbit_eV": 1.22, "magnetic_order": "none"}, "run_times": {"this_property": ["HSE06 single point with band energies (16 atoms, 18 k-points, bands at 8 k-points): 27 s on 32 vCPUs (Intel Xeon).", "HSE06 single point (16 atoms, 8 k-points): 11 s on 32 vCPUs (Intel Xeon).", "HSE06+SOC single point (16 atoms, 8 k-points): 40 s on 32 vCPUs (Intel Xeon).", "Together these used 42 vCPU-minutes."]}}